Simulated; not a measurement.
{"series": "Adsorption of O2 on wurtzite ZnO(10-10)", "what_changes": "how the surface is ended", "about": "These values are gathered from the members' own records, and the series may have further members that aren't given here. A pair of members is compared in the methods that have both. The methods disagree on it if two put it in opposite orders, each by more than any stated margin, and it's otherwise too close to tell if one is within that margin. Signs are counted likewise. A percentage is null where the mean size is within the margin. Agreement between methods doesn't show that they're right.", "quantities": [{"quantity": "adsorption energy, in eV", "methods_and_checks": ["Plane-wave PAW DFT, with one adsorbate in a periodic slab's cell. A learned potential proposed the poses, r²SCAN+rVV10 relaxed the best, and the other functionals took its lowest structure, which they relaxed again on metals and left as it was elsewhere, so another form may be lower in them. Each value is for the lowest structure found in which the adsorbate stays whole, counted from the clean slab and the free adsorbate, and is negative for binding. A member that reacted in every start, or in effect in its lowest structure, is missing. Reactions weren't searched for and no barrier was calculated, so a member with no remark on a lower product may be only metastable too. Members can also differ in their cell, as each one's coverage shows, and unlike surfaces in their slab's thickness and in how fully they're ended."], "members": [{"member": "bare wurtzite ZnO(10-10)", "note": "0.7 per nm²; O partly bonded to the surface's Zn at 2.40 Å; its class is unchecked against measurements", "r²SCAN+rVV10": -0.26, "rev-vdW-DF2": -0.16, "RPBE-D3": -0.13, "HSE06-D3": -0.14, "ωB97M-V": -0.19}, {"member": "fluorinated wurtzite ZnO(10-10), with 11.9 F per nm²", "note": "0.7 per nm²; no bond to the surface; counted from a metastable form of the clean slab; its class is unchecked against measurements", "r²SCAN+rVV10": -0.19, "rev-vdW-DF2": -0.12, "RPBE-D3": -0.11, "HSE06-D3": -0.12, "ωB97M-V": -0.16}, {"member": "hydroxylated wurtzite ZnO(10-10), with 3.0 terminal OH, 3.0 bridging OH and 3.0 H₂O per nm²", "note": "0.7 per nm²; no bond to the surface; its class is unchecked against measurements", "r²SCAN+rVV10": -0.19, "rev-vdW-DF2": -0.12, "RPBE-D3": -0.13, "HSE06-D3": -0.12, "ωB97M-V": -0.16}], "agreement": {"margin": 0.05, "all methods": {"on_each_member's_sign": {"agree": 3, "disagree": 0}, "on_each_pair's_order": {"agree": 0, "disagree": 0, "too_close_to_tell": 3}}, "rev-vdW-DF2 against r²SCAN+rVV10": {"on_each_member's_sign": {"agree": 3, "disagree": 0}, "on_each_pair's_order": {"agree": 0, "disagree": 0, "too_close_to_tell": 3}, "mean_difference": 0.08, "mean_absolute_difference_as_percent_of_the_mean_size": 37.5, "mean_absolute_difference_in_changes_between_members_as_percent_of_their_mean_size": null}, "RPBE-D3 against r²SCAN+rVV10": {"on_each_member's_sign": {"agree": 3, "disagree": 0}, "on_each_pair's_order": {"agree": 0, "disagree": 0, "too_close_to_tell": 3}, "mean_difference": 0.09, "mean_absolute_difference_as_percent_of_the_mean_size": 42.2, "mean_absolute_difference_in_changes_between_members_as_percent_of_their_mean_size": null}, "HSE06-D3 against r²SCAN+rVV10": {"on_each_member's_sign": {"agree": 3, "disagree": 0}, "on_each_pair's_order": {"agree": 0, "disagree": 0, "too_close_to_tell": 3}, "mean_difference": 0.0867, "mean_absolute_difference_as_percent_of_the_mean_size": 40.6, "mean_absolute_difference_in_changes_between_members_as_percent_of_their_mean_size": null}, "ωB97M-V against r²SCAN+rVV10": {"on_each_member's_sign": {"agree": 3, "disagree": 0}, "on_each_pair's_order": {"agree": 0, "disagree": 0, "too_close_to_tell": 3}, "mean_difference": 0.0433, "mean_absolute_difference_as_percent_of_the_mean_size": 20.3, "mean_absolute_difference_in_changes_between_members_as_percent_of_their_mean_size": null}}}]}